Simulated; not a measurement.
{"formula": "FrLiCm2O4", "space_group": "Cmcm", "property": "altermagnetism and spin splitting", "method": {"name": "r²SCAN", "program": "dft", "known_error": "Its classing of a given order agreed with a second analysis for all 137 antiferromagnets in our tests, so it is as sure as the calculated order and structure."}, "notes": ["These values belong to the calculated collinear order, which may well not be the real one, and another order would have others.", "The values leave out spin–orbit coupling.", "The remaining notes are on the crystal's structure and ground state.", "Nearly all the compounds of Cm and Fr from which the hull is built are copies of like elements' compounds, so a missing competing phase is likelier than usual.", "The gap in r²SCAN is typically 20 to 30% too narrow, by our tests.", "With spin–orbit coupling a gap in r²SCAN is usually too narrow, so it needn't be nearer the real one than the gap without.", "r²SCAN can choose the wrong magnetic order, or give one to a crystal that really has none."], "caution": "The crystal's structure or ground state is in some doubt; see the notes after the results.", "structure": {"cell": {"a": 3.631, "b": 12.376, "c": 11.932}, "sites": [["Fr", "4c", 0, 0.0977, 0.25], ["Li", "4c", 0, 0.8157, 0.25], ["Cm", "8f", 0, 0.366, 0.0567], ["O", "4a", 0, 0, 0], ["O", "4c", 0, 0.3844, 0.25], ["O", "8f", 0, 0.2441, 0.5968]], "relaxed_in": "r²SCAN", "starting_structure": "a guess, made by putting other elements into another crystal's structure, with its cell estimated from like compounds, by learned potentials and a fit to DFT's volumes"}, "values": {"is_altermagnet": false, "largest_spin_moment_within_a_sphere_μB": 6.33, "best_other_order_less_best_altermagnet_meV_per_magnetic_atom": -19}, "ground_state": {"method": "r²SCAN", "program": "dft", "energy_above_hull_meV_per_atom": 0, "magnetic_order": "antiferromagnetic"}, "notes_on_the_results": {"notes": ["In the calculated order, spins are opposed in all of the Cm–Cm pairs at 3.58 Å and in all at 3.63 Å. The real crystal's pattern can be another.", "It isn't an altermagnet, since a translation takes one spin's atoms to the other's, which makes the two spins' bands the same at every k-point. Of the orders that were searched, the best altermagnet lies 19 meV per Cm higher. That compares the best order of each sort on the structure and k-points of the search's rougher runs, and so leaves out what each gains by relaxing.", "The remaining notes are on the crystal's structure and ground state.", "The ground state's band edges weren't searched for again with spin–orbit coupling, so its gap with that may be too wide."]}}